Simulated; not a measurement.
{"formula": "Ba4Au9Al13", "space_group": "P-6m2", "property": "plasma frequency and Fermi velocity", "method": {"name": "r²SCAN", "program": "The DFT code and BoltzTraP2 26.3.1", "known_error": "In our tests on 28 metals, its plasma frequencies missed the measured ones by 13% in the median and were mostly too high, most of all in the magnets Fe and FeSn, at 1.7 and 2.6 times the measured."}, "notes": ["BoltzTraP2 interpolated the bands from 256 irreducible k-points. The sums over the Fermi surface are at 300 K, without spin–orbit coupling. The plasma frequency is Drude's, unscreened. All electrons are taken to have one mean free path λ, which isn't calculated. Correlations that make electrons heavier are left out."], "values": {"plasma_frequency_eV": 3.65, "rms_fermi_velocity_1e5_m_per_s": 5.07, "resistivity_times_mean_free_path_1e-16_ohm_m2": 19.8, "lowest_plasma_frequency_eV": 2.48, "highest_plasma_frequency_eV": 5.26, "resistivity_times_mean_free_path_along_best_axis_1e-16_ohm_m2": 10.0, "resistivity_times_mean_free_path_along_worst_axis_1e-16_ohm_m2": 38.6}, "structure": {"cell": {"a": 11.964, "c": 4.393}, "sites": [["Ba", "1a", 0, 0, 0], ["Ba", "3k", 0.463, 0.537, 0.5], ["Au", "3j", 0.2042, 0.7958, 0], ["Au", "3j", 0.5839, 0.4161, 0], ["Au", "3k", 0.8701, 0.1299, 0.5], ["Al", "1c", "1/3", "2/3", 0], ["Al", "3k", 0.1332, 0.8668, 0.5], ["Al", "3k", 0.7459, 0.2541, 0.5], ["Al", "6l", 0.3236, 0.0468, 0]], "relaxed_in": "r²SCAN", "starting_structure": "a guess, made by putting other elements into a known structure and scaling its cell"}, "ground_state": {"method": "r²SCAN", "program": "dft", "energy_above_hull_meV_per_atom": 19, "magnetic_order": "none"}, "notes_on_the_results": {"notes": ["The plasma frequency is 2.48 eV in the ab plane and 5.26 along c, with a root mean square of 3.65. On their own k-mesh, these sums have 0.42 states per eV and atom at the Fermi level.", "The resistivity times λ is 38.6 × 10⁻¹⁶ Ω m² in the ab plane and 10.0 along c, with a harmonic mean of 19.8."]}, "run_times": {"this_property": ["r²SCAN single point with band energies, 7 runs (26 atoms, 144 k-points): from 39 s (bands at 24 k-points) to 3.3 min (bands at 320 k-points) on 16 vCPUs (Intel Xeon), summing to 11 min.", "BoltzTraP2, band interpolation and Boltzmann transport, 4 runs (26 atoms, 13 bands): from 3 s (56 irreducible k-points) to 5 s (256 irreducible k-points) on 4 vCPUs (AMD EPYC), summing to 17 s.", "Together these used 2.9 vCPU-hours."]}}